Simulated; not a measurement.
{"series": "O replaced by 2 Br (9 for each (1×1) cell), on bare (111) faces of the class: oxide", "what_changes": "the material, and with it the slab's cell and thickness", "about": "These values are gathered from the members' own records, and the series may have further members that aren't given here. A pair of members is compared in the methods that have both. The methods disagree on it if two put it in opposite orders, each by more than any stated margin, and it's otherwise too close to tell if one is within that margin. Signs are counted likewise. A percentage is null where the mean size is within the margin. Agreement between methods doesn't show that they're right.", "quantities": [{"quantity": "the mean energy of O(surface) + 2 HBr(g) → 2 Br(surface) + H₂O(g), in eV", "methods_and_checks": ["r²SCAN+rVV10, on the lowest structures that a search on learned potentials and DFT's relaxations found. A mean or a change counts from the starting surface. RPBE, rev-vdW-DF2 and HSE06 are single points on the r²SCAN+rVV10 structures and lattice, and of those only rev-vdW-DF2 has dispersion. The cell keeps the untreated lattice, so a modified layer can be strained. Energies have no zero-point, thermal or spin–orbit terms, and none is a barrier. These values haven't been checked against measurements."], "members": [{"member": "bare bixbyite In₂O₃(111), at 5.1 per nm²", "note": "Back bonds broken in the cell, besides those of the atoms that were exchanged: 4. Added atoms that lie beneath a neighbour: 3. Atoms other than H, N, O, S and halogens that lie over 1.2 Å from the starting places that they best match: 3 In (up to 6.1 Å; 3 lifted by over 1.5 Å, and at most 4.6). New bonds among the surface's own atoms: 3 In–O.", "r²SCAN+rVV10": -2.1, "RPBE": -1.46, "rev-vdW-DF2": -1.92, "HSE06": -1.91}, {"member": "bare bixbyite Y₂O₃(111), at 4.6 per nm²", "note": "Back bonds broken in the cell, besides those of the atoms that were exchanged: 6. Added atoms that lie beneath a neighbour: 4. Atoms other than H, N, O, S and halogens that lie over 1.2 Å from the starting places that they best match: 1 Y (up to 3.2 Å; 1 lifted by over 1.5 Å, and at most 3.2). New bonds among the surface's own atoms: 8 Y–O.", "r²SCAN+rVV10": -2.61, "RPBE": -1.55, "rev-vdW-DF2": -2.26, "HSE06": -2.24}], "agreement": {"margin": 0.03, "all methods": {"on_each_member's_sign": {"agree": 2, "disagree": 0}, "on_each_pair's_order": {"agree": 1, "disagree": 0}}, "RPBE against r²SCAN+rVV10": {"on_each_member's_sign": {"agree": 2, "disagree": 0}, "on_each_pair's_order": {"agree": 1, "disagree": 0}, "mean_difference": 0.85, "mean_absolute_difference_as_percent_of_the_mean_size": 36.1, "mean_absolute_difference_in_changes_between_members_as_percent_of_their_mean_size": 82.4}, "rev-vdW-DF2 against r²SCAN+rVV10": {"on_each_member's_sign": {"agree": 2, "disagree": 0}, "on_each_pair's_order": {"agree": 1, "disagree": 0}, "mean_difference": 0.265, "mean_absolute_difference_as_percent_of_the_mean_size": 11.3, "mean_absolute_difference_in_changes_between_members_as_percent_of_their_mean_size": 33.3}, "HSE06 against r²SCAN+rVV10": {"on_each_member's_sign": {"agree": 2, "disagree": 0}, "on_each_pair's_order": {"agree": 1, "disagree": 0}, "mean_difference": 0.28, "mean_absolute_difference_as_percent_of_the_mean_size": 11.9, "mean_absolute_difference_in_changes_between_members_as_percent_of_their_mean_size": 35.3}}}, {"quantity": "the rise of the vacuum level over the slab's inside, in eV", "methods_and_checks": ["r²SCAN+rVV10, on the lowest structures that a search on learned potentials and DFT's relaxations found. A mean or a change counts from the starting surface. RPBE, rev-vdW-DF2 and HSE06 are single points on the r²SCAN+rVV10 structures and lattice, and of those only rev-vdW-DF2 has dispersion. The cell keeps the untreated lattice, so a modified layer can be strained. Energies have no zero-point, thermal or spin–orbit terms, and none is a barrier. These values haven't been checked against measurements. A rebuilt layer's shift of levels depends on the structure that its search ended in, which all the methods share. In 76 such layers a second search moved it by a mean 22% (0.24 eV) in r²SCAN+rVV10, and by up to 2 eV, with a change of sign. It moved 78 plain overlayers' shifts by a mean 4%, and seven of those by 0.05 to 0.5 eV."], "members": [{"member": "bare bixbyite In₂O₃(111), at 5.1 per nm²", "r²SCAN+rVV10": 1.77, "RPBE": 1.73, "rev-vdW-DF2": 1.52, "HSE06": 1.88}, {"member": "bare bixbyite Y₂O₃(111), at 4.6 per nm²", "r²SCAN+rVV10": 1.5, "RPBE": 1.47, "rev-vdW-DF2": 1.34, "HSE06": 1.51}], "agreement": {"margin": 0.03, "all methods": {"on_each_member's_sign": {"agree": 2, "disagree": 0}, "on_each_pair's_order": {"agree": 1, "disagree": 0}}, "RPBE against r²SCAN+rVV10": {"on_each_member's_sign": {"agree": 2, "disagree": 0}, "on_each_pair's_order": {"agree": 1, "disagree": 0}, "mean_difference": -0.035, "mean_absolute_difference_as_percent_of_the_mean_size": 2.1, "mean_absolute_difference_in_changes_between_members_as_percent_of_their_mean_size": 3.7}, "rev-vdW-DF2 against r²SCAN+rVV10": {"on_each_member's_sign": {"agree": 2, "disagree": 0}, "on_each_pair's_order": {"agree": 1, "disagree": 0}, "mean_difference": -0.205, "mean_absolute_difference_as_percent_of_the_mean_size": 12.5, "mean_absolute_difference_in_changes_between_members_as_percent_of_their_mean_size": 33.3}, "HSE06 against r²SCAN+rVV10": {"on_each_member's_sign": {"agree": 2, "disagree": 0}, "on_each_pair's_order": {"agree": 1, "disagree": 0}, "mean_difference": 0.06, "mean_absolute_difference_as_percent_of_the_mean_size": 3.7, "mean_absolute_difference_in_changes_between_members_as_percent_of_their_mean_size": 37.0}}}]}